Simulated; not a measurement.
{"series": "Thermal ALD on Rh(211) from Rh(CH2CHCHCH2)Cp", "what_changes": "the co-reactant", "about": "These values are gathered from the members' own records, and the series may have further members that aren't given here. A pair of members is compared in the methods that have both. The methods disagree on it if two put it in opposite orders, each by more than any stated margin, and it's otherwise too close to tell if one is within that margin. Signs are counted likewise. A percentage is null where the mean size is within the margin. Agreement between methods doesn't show that they're right.", "quantities": [{"quantity": "the lowest temperature at which the film grows, limited or not, in K", "methods_and_checks": ["Our own mean-field simulations of thermal ALD on one face of the film, every 25 °C from 50 to 650 °C, with rate constants from plane-wave DFT: rev-vdW-DF2's structures and vibrations, and each functional's single points. Doses are 10 Pa of the precursor for 2 s and 100 Pa of each co-reactant for 10 s. optB88-vdW is close kin to rev-vdW-DF2, and RPBE has no dispersion, which can give a molecule a false barrier to landing. The model has only the film's own surface and buries free carbon only where a quantity says so, so it can miss the decomposition that ends a real window. It assumes that by-products never return, so that an uphill cycle can run, that a dose of Si or B limits itself, and that just one layer of a compound film can react in a cycle, and mixes freely. It also assumes that H and a co-reactant's own species don't crowd the precursor's, though in DFT's layers they do. Many windows rest on that, so a note gives rev-vdW-DF2's value with shared crowding where it differs. Each cycle has its own list of steps, whose choice can change a carbon-bearing precursor's growth hundreds of times, and decide whether there is any. A full layer can jam, since a step's products need their whole size in it, which can give a false lack of growth. Growth can be very sensitive to those sizes: making one residue 7% smaller cut one cycle's a hundredfold, and giving fragments that differ only in H their own sizes, in place of one, moved some onsets by over 200 K, in several functionals alike. Growth counts as the film's where it's near its composition, the precursor doesn't go on depositing with its residues, and no one foreign solid stays favoured, with over one atom a nm² of its foreign elements on the face, through all the doses (in unlimited growth, the precursor's) of the last cycle, or of most of the last ones where they swing. One usually is after some dose, so a real film may be impure. Growth doesn't count as self-limited where a longer dose of the precursor, or of a co-reactant with Al or Zn, was found to raise the deposit steeply, to several layers. All four functionals put every checked deposition from a halide, a carbonyl or RuO4 too far uphill, by about half of its enthalpy's mean size, so a lack of growth, or etching, may be false even where they agree. This model missed our pass mark against published processes (70% of each outcome right, and temperatures within 50 K, better than guessing their median and 75% in order). So did an earlier version, whose cases guided its changes. It ran at its own doses, on flat faces, and is fitted to no case, but wasn't built blind to any. Growth counted, self-limited or not, at any temperature that the paper tried, unless one foreign solid stayed favoured. The figures are rev-vdW-DF2's. Its new cases are too few for a pass. Of 6 processes that grew the metal, it grew it in 3, but all of those are just old cases with one more dose. In 6 that grew an oxide or a nitride, it grew no metal, but nothing else either. For 7 precursors, its temperatures of decomposition were a mean 219 K from the published ones (42% of the absolute temperature; +162 K with its sign), or 120 K (23%; +40 K) if their carbon can become graphite, against 85 K for guessing their median. Many of the published ones are only upper bounds, and one is disputed. On the old cases, which are no test of the changes, it grew the metal in 19 of the 24 that did (RPBE in 4, and rev-vdW-DF2 in 2 if every adsorbate crowds every other), and wrongly in 3 of the 11 that didn't. It was off by 78 K (16%; +58 K) in 18 lowest reported temperatures of growth, against 47 K for guessing, and by 267 K (50%; +255 K) in 8 of decomposition, or 126 K (24%; +37 K) with graphite, against 86 K. Temperatures outside 50 to 650 °C count as those ends, and without graphite 9 of the 15 precursors didn't decompose below 650 °C. Most of the processes that grew the metal burn the ligands of Ru, Rh or Ir, and none confirms the model's growth from a chloride, or of a silicide or an aluminide. The model also missed our pass mark on published processes for Co, Cu, Ni, Pt, W and four nitrides, with no silicide or aluminide among them. They were listed beforehand, but the model was then changed after runs on closely related cycles, and a few weren't calculated. In rev-vdW-DF2 it grew the metal in 13 of 15 that did (7 if every adsorbate crowds every other, and 4 in RPBE), though two of those were only a Cu precursor's own decomposition. The count stayed at 13 until more of nitrogen's steps were added, which made it 14, but that came after these results had been seen, so the gain is no test. It grew the metal in just 2 of 12 more that had been set aside as poorer tests. It grew a conducting nitride in 2 of 10 that did, and only from 450 °C. Of 28 that gave an oxide, another nitride or nothing, it wrongly grew the conductor in 11 (4 with that crowding), and nothing in 14. With O₂ or O₃ as the only co-reactant, all 12 processes of Co, Cu, Ni and W really gave oxides, but it gave the metal in 7. It was off by a mean 122 K (23% of the absolute temperature; +89 K with its sign) in 11 lowest reported temperatures of growth, most of all on the nitrides, against 79 K for guessing their median. In 11 temperatures of decomposition, many only bounds and none on Cu or Ni, it was off by 264 K (51%; +264 K), or 135 K (26%; +84 K) with graphite, against 66 K. Those figures count as 650 °C the 2 that didn't grow below that, and the 7 that didn't decompose (1 with graphite)."], "members": [{"member": "CH3OH", "note": "None up to 923 K in rev-vdW-DF2, r²SCAN+rVV10, optB88-vdW and RPBE. The cycles already deposit from 848 K in rev-vdW-DF2 (solid C), 873 K in r²SCAN+rVV10 (solid C) and 723 K in optB88-vdW (solid C), and only the favouring of that solid keeps this from counting. How much of it would form wasn't calculated. In the model all sites are alike, and each fragment and top has the best place that was found, so on this face every site can act as the step's edge, and the terraces have no paths of their own. As the precursor lands, a ligand already lets go of much of its hold on the metal, so its binding includes that, and its first barriers aren't those of the whole molecule. Whether a search finds such a form is partly chance, and can make similar precursors' binding differ by over 2 eV. The precursor's carbon has no sink in the model's main runs, so any that stays shuts the face, and limits the growth by assumption. A lack of deposition by the precursor alone, or a window's upper end, is therefore no sign that it's stable. In the other limit, if its carbon can also become graphite with no barrier, which may be too easy, the precursor alone first goes on depositing at 325 °C in rev-vdW-DF2. Only bare C atoms and chains become graphite, so any other fragments can jam the face, and delay that by over 100 K."}, {"member": "H2", "note": "Perhaps lower in RPBE. With shared crowding, 323 K. The cycles already deposit from 548 K in rev-vdW-DF2 (solid C) and 523 K in optB88-vdW (solid C), and only the favouring of that solid keeps this from counting. How much of it would form wasn't calculated. At 350 °C rev-vdW-DF2 favours solid C after Rh(CH2CHCHCH2)Cp, by 1.11 eV an atom. The model keeps such atoms on top, for another dose to remove, so a real film may be less pure, or that solid. In the model all sites are alike, and each fragment and top has the best place that was found, so on this face every site can act as the step's edge, and the terraces have no paths of their own. As the precursor lands, a ligand already lets go of much of its hold on the metal, so its binding includes that, and its first barriers aren't those of the whole molecule. Whether a search finds such a form is partly chance, and can make similar precursors' binding differ by over 2 eV. The precursor's carbon has no sink in the model's main runs, so any that stays shuts the face, and limits the growth by assumption. A lack of deposition by the precursor alone, or a window's upper end, is therefore no sign that it's stable. In the other limit, if its carbon can also become graphite with no barrier, which may be too easy, the precursor alone first goes on depositing at 325 °C in rev-vdW-DF2. Only bare C atoms and chains become graphite, so any other fragments can jam the face, and delay that by over 100 K. ", "rev-vdW-DF2": 573.0, "r²SCAN+rVV10": 548.0, "optB88-vdW": 573.0, "RPBE": 323.0}, {"member": "H2O", "note": "With shared crowding, none. The cycles already deposit from 523 K in RPBE (solid C), and only the favouring of that solid keeps this from counting. How much of it would form wasn't calculated. At 325 °C rev-vdW-DF2 favours solid C after Rh(CH2CHCHCH2)Cp, by 0.83 eV an atom. The model keeps such atoms on top, for another dose to remove, so a real film may be less pure, or that solid. In the model all sites are alike, and each fragment and top has the best place that was found, so on this face every site can act as the step's edge, and the terraces have no paths of their own. As the precursor lands, a ligand already lets go of much of its hold on the metal, so its binding includes that, and its first barriers aren't those of the whole molecule. Whether a search finds such a form is partly chance, and can make similar precursors' binding differ by over 2 eV. The precursor's carbon has no sink in the model's main runs, so any that stays shuts the face, and limits the growth by assumption. A lack of deposition by the precursor alone, or a window's upper end, is therefore no sign that it's stable. In the other limit, if its carbon can also become graphite with no barrier, which may be too easy, the precursor alone first goes on depositing at 325 °C in rev-vdW-DF2. Only bare C atoms and chains become graphite, so any other fragments can jam the face, and delay that by over 100 K. At 275 °C in RPBE the cycles don't settle, but swing, and their mean is given. Such swings need the model's uniform layer, and may not be real.", "rev-vdW-DF2": 498.0, "r²SCAN+rVV10": 523.0, "optB88-vdW": 498.0, "RPBE": 548.0}, {"member": "HCOOH", "note": "With shared crowding, none. The cycles already deposit from 573 K in rev-vdW-DF2 (solid C), 598 K in r²SCAN+rVV10 (solid C), 573 K in optB88-vdW (solid C) and 748 K in RPBE (solid C), and only the favouring of that solid keeps this from counting. How much of it would form wasn't calculated. At 400 °C rev-vdW-DF2 favours solid C after Rh(CH2CHCHCH2)Cp, by 1.11 eV an atom. The model keeps such atoms on top, for another dose to remove, so a real film may be less pure, or that solid. In the model all sites are alike, and each fragment and top has the best place that was found, so on this face every site can act as the step's edge, and the terraces have no paths of their own. As the precursor lands, a ligand already lets go of much of its hold on the metal, so its binding includes that, and its first barriers aren't those of the whole molecule. Whether a search finds such a form is partly chance, and can make similar precursors' binding differ by over 2 eV. The precursor's carbon has no sink in the model's main runs, so any that stays shuts the face, and limits the growth by assumption. A lack of deposition by the precursor alone, or a window's upper end, is therefore no sign that it's stable. In the other limit, if its carbon can also become graphite with no barrier, which may be too easy, the precursor alone first goes on depositing at 325 °C in rev-vdW-DF2. Only bare C atoms and chains become graphite, so any other fragments can jam the face, and delay that by over 100 K. At 300 to 350 °C in rev-vdW-DF2 the cycles don't settle, but swing, and their mean is given. Such swings need the model's uniform layer, and may not be real.", "rev-vdW-DF2": 648.0, "r²SCAN+rVV10": 648.0, "optB88-vdW": 648.0, "RPBE": 798.0}, {"member": "N2H4", "note": "With shared crowding, 673 K. The cycles already deposit from 573 K in rev-vdW-DF2 (solid C), 573 K in r²SCAN+rVV10 (solid C), 548 K in optB88-vdW (solid C) and 548 K in RPBE (solid C), and only the favouring of that solid keeps this from counting. How much of it would form wasn't calculated. At 375 °C rev-vdW-DF2 favours solid C after Rh(CH2CHCHCH2)Cp, by 1.08 eV an atom. The model keeps such atoms on top, for another dose to remove, so a real film may be less pure, or that solid. In the model all sites are alike, and each fragment and top has the best place that was found, so on this face every site can act as the step's edge, and the terraces have no paths of their own. As the precursor lands, a ligand already lets go of much of its hold on the metal, so its binding includes that, and its first barriers aren't those of the whole molecule. Whether a search finds such a form is partly chance, and can make similar precursors' binding differ by over 2 eV. The precursor's carbon has no sink in the model's main runs, so any that stays shuts the face, and limits the growth by assumption. A lack of deposition by the precursor alone, or a window's upper end, is therefore no sign that it's stable. In the other limit, if its carbon can also become graphite with no barrier, which may be too easy, the precursor alone first goes on depositing at 325 °C in rev-vdW-DF2. Only bare C atoms and chains become graphite, so any other fragments can jam the face, and delay that by over 100 K.", "rev-vdW-DF2": 623.0, "r²SCAN+rVV10": 623.0, "optB88-vdW": 598.0, "RPBE": 573.0}, {"member": "NH3", "note": "With shared crowding, none. The cycles already deposit from 648 K in r²SCAN+rVV10 (solid C), 623 K in optB88-vdW (solid C) and 573 K in RPBE (solid C), and only the favouring of that solid keeps this from counting. How much of it would form wasn't calculated. At 375 °C rev-vdW-DF2 favours solid C after Rh(CH2CHCHCH2)Cp, by 1.08 eV an atom. The model keeps such atoms on top, for another dose to remove, so a real film may be less pure, or that solid. In the model all sites are alike, and each fragment and top has the best place that was found, so on this face every site can act as the step's edge, and the terraces have no paths of their own. As the precursor lands, a ligand already lets go of much of its hold on the metal, so its binding includes that, and its first barriers aren't those of the whole molecule. Whether a search finds such a form is partly chance, and can make similar precursors' binding differ by over 2 eV. The precursor's carbon has no sink in the model's main runs, so any that stays shuts the face, and limits the growth by assumption. A lack of deposition by the precursor alone, or a window's upper end, is therefore no sign that it's stable. In the other limit, if its carbon can also become graphite with no barrier, which may be too easy, the precursor alone first goes on depositing at 325 °C in rev-vdW-DF2. Only bare C atoms and chains become graphite, so any other fragments can jam the face, and delay that by over 100 K. At 350 °C in optB88-vdW; 325 °C in RPBE the cycles don't settle, but swing, and their mean is given. Such swings need the model's uniform layer, and may not be real.", "rev-vdW-DF2": 623.0, "r²SCAN+rVV10": 673.0, "optB88-vdW": 648.0, "RPBE": 598.0}, {"member": "O2", "note": "With shared crowding, 648 K. The cycles already deposit from 623 K in r²SCAN+rVV10 (solid Rh2O3) and 423 K in RPBE (solid C), and only the favouring of that solid keeps this from counting. How much of it would form wasn't calculated. At 350 °C rev-vdW-DF2 favours solid C after Rh(CH2CHCHCH2)Cp, by 0.60 eV an atom; and RhO2 after O2, by 0.39 eV an atom. The model keeps such atoms on top, for another dose to remove, so a real film may be less pure, or that solid. In the model all sites are alike, and each fragment and top has the best place that was found, so on this face every site can act as the step's edge, and the terraces have no paths of their own. As the precursor lands, a ligand already lets go of much of its hold on the metal, so its binding includes that, and its first barriers aren't those of the whole molecule. Whether a search finds such a form is partly chance, and can make similar precursors' binding differ by over 2 eV. The precursor's carbon has no sink in the model's main runs, so any that stays shuts the face, and limits the growth by assumption. A lack of deposition by the precursor alone, or a window's upper end, is therefore no sign that it's stable. In the other limit, if its carbon can also become graphite with no barrier, which may be too easy, the precursor alone first goes on depositing at 325 °C in rev-vdW-DF2. Only bare C atoms and chains become graphite, so any other fragments can jam the face, and delay that by over 100 K. RhO2 leaves as fast as its vapour pressure in the model allows at 350 to 425 °C in RPBE. That rate is an upper bound, and the pressure can be several powers of ten off, so any etching, onset or end of growth there is unsure. In rev-vdW-DF2 at 50 to 75 and 325 to 650 °C the cycles leave over 1.5 units of adsorbed oxide on each nm². It's crowded by its footprint, a rough rule on which the growth can depend strongly. Near or below the simulated amounts of O*, DFT's layers rebuild the face or react, so their saturation is unsure, and a real face may go on reacting.", "rev-vdW-DF2": 548.0, "r²SCAN+rVV10": 673.0, "optB88-vdW": 548.0, "RPBE": 448.0}, {"member": "O2 and then H2", "note": "Perhaps lower in RPBE. With shared crowding, 448 K. At 275 °C rev-vdW-DF2 favours solid C after Rh(CH2CHCHCH2)Cp, by 1.10 eV an atom; and RhO2 after O2, by 0.46 eV an atom. The model keeps such atoms on top, for another dose to remove, so a real film may be less pure, or that solid. In the model all sites are alike, and each fragment and top has the best place that was found, so on this face every site can act as the step's edge, and the terraces have no paths of their own. As the precursor lands, a ligand already lets go of much of its hold on the metal, so its binding includes that, and its first barriers aren't those of the whole molecule. Whether a search finds such a form is partly chance, and can make similar precursors' binding differ by over 2 eV. The precursor's carbon has no sink in the model's main runs, so any that stays shuts the face, and limits the growth by assumption. A lack of deposition by the precursor alone, or a window's upper end, is therefore no sign that it's stable. In the other limit, if its carbon can also become graphite with no barrier, which may be too easy, the precursor alone first goes on depositing at 325 °C in rev-vdW-DF2. Only bare C atoms and chains become graphite, so any other fragments can jam the face, and delay that by over 100 K. RhO2 leaves as fast as its vapour pressure in the model allows at 350 to 425 °C in RPBE. That rate is an upper bound, and the pressure can be several powers of ten off, so any etching, onset or end of growth there is unsure. At 200 to 225 °C in rev-vdW-DF2; 225 to 250 °C in r²SCAN+rVV10; 225 °C in optB88-vdW; 50 °C in RPBE the cycles don't settle, but swing, and their mean is given. Such swings need the model's uniform layer, and may not be real. Near or below the simulated amounts of O*, DFT's layers rebuild the face or react, so their saturation is unsure, and a real face may go on reacting.", "rev-vdW-DF2": 423.0, "r²SCAN+rVV10": 423.0, "optB88-vdW": 448.0, "RPBE": 323.0}, {"member": "O3", "note": "With shared crowding, 648 K. The cycles already deposit from 623 K in r²SCAN+rVV10 (solid Rh2O3), and only the favouring of that solid keeps this from counting. How much of it would form wasn't calculated. At 350 °C rev-vdW-DF2 favours solid C after Rh(CH2CHCHCH2)Cp, by 0.60 eV an atom; and RhO2 after O3, by 0.93 eV an atom. The model keeps such atoms on top, for another dose to remove, so a real film may be less pure, or that solid. In the model all sites are alike, and each fragment and top has the best place that was found, so on this face every site can act as the step's edge, and the terraces have no paths of their own. As the precursor lands, a ligand already lets go of much of its hold on the metal, so its binding includes that, and its first barriers aren't those of the whole molecule. Whether a search finds such a form is partly chance, and can make similar precursors' binding differ by over 2 eV. The precursor's carbon has no sink in the model's main runs, so any that stays shuts the face, and limits the growth by assumption. A lack of deposition by the precursor alone, or a window's upper end, is therefore no sign that it's stable. In the other limit, if its carbon can also become graphite with no barrier, which may be too easy, the precursor alone first goes on depositing at 325 °C in rev-vdW-DF2. Only bare C atoms and chains become graphite, so any other fragments can jam the face, and delay that by over 100 K. RhO2 leaves as fast as its vapour pressure in the model allows at 375 to 650 °C in RPBE. That rate is an upper bound, and the pressure can be several powers of ten off, so any etching, onset or end of growth there is unsure. In rev-vdW-DF2 at 50 to 125 and 325 to 650 °C the cycles leave over 1.5 units of adsorbed oxide on each nm². It's crowded by its footprint, a rough rule on which the growth can depend strongly. Near or below the simulated amounts of O*, DFT's layers rebuild the face or react, so their saturation is unsure, and a real face may go on reacting.", "rev-vdW-DF2": 548.0, "r²SCAN+rVV10": 673.0, "optB88-vdW": 498.0, "RPBE": 523.0}, {"member": "O3 and then H2", "note": "Perhaps lower in RPBE. With shared crowding, 573 K. At 275 °C rev-vdW-DF2 favours solid C after Rh(CH2CHCHCH2)Cp, by 1.10 eV an atom; and RhO2 after O3, by 1.03 eV an atom. The model keeps such atoms on top, for another dose to remove, so a real film may be less pure, or that solid. In the model all sites are alike, and each fragment and top has the best place that was found, so on this face every site can act as the step's edge, and the terraces have no paths of their own. As the precursor lands, a ligand already lets go of much of its hold on the metal, so its binding includes that, and its first barriers aren't those of the whole molecule. Whether a search finds such a form is partly chance, and can make similar precursors' binding differ by over 2 eV. The precursor's carbon has no sink in the model's main runs, so any that stays shuts the face, and limits the growth by assumption. A lack of deposition by the precursor alone, or a window's upper end, is therefore no sign that it's stable. In the other limit, if its carbon can also become graphite with no barrier, which may be too easy, the precursor alone first goes on depositing at 325 °C in rev-vdW-DF2. Only bare C atoms and chains become graphite, so any other fragments can jam the face, and delay that by over 100 K. RhO2 leaves as fast as its vapour pressure in the model allows at 375 to 650 °C in RPBE. That rate is an upper bound, and the pressure can be several powers of ten off, so any etching, onset or end of growth there is unsure. At 225 °C in rev-vdW-DF2; 225 to 250 °C in r²SCAN+rVV10; 225 °C in optB88-vdW the cycles don't settle, but swing, and their mean is given. Such swings need the model's uniform layer, and may not be real. Up to 400 °C the film is etched as RhO2 in only some functionals (400 °C in RPBE), so that may be their error. At 400 °C that gas's vapour pressure is about 1e-16 Pa in rev-vdW-DF2, 1e-21 Pa in r²SCAN+rVV10, 1e-17 Pa in optB88-vdW and 1e-4 Pa in RPBE. Near or below the simulated amounts of O*, DFT's layers rebuild the face or react, so their saturation is unsure, and a real face may go on reacting.", "rev-vdW-DF2": 423.0, "r²SCAN+rVV10": 423.0, "optB88-vdW": 448.0, "RPBE": 323.0}], "agreement": {"margin": 25.0, "all methods but RPBE": {"on_each_member's_sign": {"agree": 9, "disagree": 0}, "on_each_pair's_order": {"agree": 20, "disagree": 3, "too_close_to_tell": 13}}, "all methods": {"on_each_member's_sign": {"agree": 9, "disagree": 0}, "on_each_pair's_order": {"agree": 16, "disagree": 6, "too_close_to_tell": 14}}, "r²SCAN+rVV10 against rev-vdW-DF2": {"on_each_member's_sign": {"agree": 9, "disagree": 0}, "on_each_pair's_order": {"agree": 22, "disagree": 2, "too_close_to_tell": 12}, "mean_difference": 33.3, "mean_absolute_difference_as_percent_of_the_mean_size": 7.1, "mean_absolute_difference_in_changes_between_members_as_percent_of_their_mean_size": 62.0}, "optB88-vdW against rev-vdW-DF2": {"on_each_member's_sign": {"agree": 9, "disagree": 0}, "on_each_pair's_order": {"agree": 27, "disagree": 0, "too_close_to_tell": 9}, "mean_difference": 0.0, "mean_absolute_difference_as_percent_of_the_mean_size": 3.1, "mean_absolute_difference_in_changes_between_members_as_percent_of_their_mean_size": 28.2}, "RPBE against rev-vdW-DF2": {"on_each_member's_sign": {"agree": 9, "disagree": 0}, "on_each_pair's_order": {"agree": 23, "disagree": 2, "too_close_to_tell": 11}, "mean_difference": -50.0, "mean_absolute_difference_as_percent_of_the_mean_size": 17.3, "mean_absolute_difference_in_changes_between_members_as_percent_of_their_mean_size": 128.2}}}, {"quantity": "the width of the film's window of self-limited growth up to 400 °C, in K (25 for each temperature in it)", "methods_and_checks": ["Our own mean-field simulations of thermal ALD on one face of the film, every 25 °C from 50 to 650 °C, with rate constants from plane-wave DFT: rev-vdW-DF2's structures and vibrations, and each functional's single points. Doses are 10 Pa of the precursor for 2 s and 100 Pa of each co-reactant for 10 s. optB88-vdW is close kin to rev-vdW-DF2, and RPBE has no dispersion, which can give a molecule a false barrier to landing. The model has only the film's own surface and buries free carbon only where a quantity says so, so it can miss the decomposition that ends a real window. It assumes that by-products never return, so that an uphill cycle can run, that a dose of Si or B limits itself, and that just one layer of a compound film can react in a cycle, and mixes freely. It also assumes that H and a co-reactant's own species don't crowd the precursor's, though in DFT's layers they do. Many windows rest on that, so a note gives rev-vdW-DF2's value with shared crowding where it differs. Each cycle has its own list of steps, whose choice can change a carbon-bearing precursor's growth hundreds of times, and decide whether there is any. A full layer can jam, since a step's products need their whole size in it, which can give a false lack of growth. Growth can be very sensitive to those sizes: making one residue 7% smaller cut one cycle's a hundredfold, and giving fragments that differ only in H their own sizes, in place of one, moved some onsets by over 200 K, in several functionals alike. Growth counts as the film's where it's near its composition, the precursor doesn't go on depositing with its residues, and no one foreign solid stays favoured, with over one atom a nm² of its foreign elements on the face, through all the doses (in unlimited growth, the precursor's) of the last cycle, or of most of the last ones where they swing. One usually is after some dose, so a real film may be impure. Growth doesn't count as self-limited where a longer dose of the precursor, or of a co-reactant with Al or Zn, was found to raise the deposit steeply, to several layers. All four functionals put every checked deposition from a halide, a carbonyl or RuO4 too far uphill, by about half of its enthalpy's mean size, so a lack of growth, or etching, may be false even where they agree. This model missed our pass mark against published processes (70% of each outcome right, and temperatures within 50 K, better than guessing their median and 75% in order). So did an earlier version, whose cases guided its changes. It ran at its own doses, on flat faces, and is fitted to no case, but wasn't built blind to any. Growth counted, self-limited or not, at any temperature that the paper tried, unless one foreign solid stayed favoured. The figures are rev-vdW-DF2's. Its new cases are too few for a pass. Of 6 processes that grew the metal, it grew it in 3, but all of those are just old cases with one more dose. In 6 that grew an oxide or a nitride, it grew no metal, but nothing else either. For 7 precursors, its temperatures of decomposition were a mean 219 K from the published ones (42% of the absolute temperature; +162 K with its sign), or 120 K (23%; +40 K) if their carbon can become graphite, against 85 K for guessing their median. Many of the published ones are only upper bounds, and one is disputed. On the old cases, which are no test of the changes, it grew the metal in 19 of the 24 that did (RPBE in 4, and rev-vdW-DF2 in 2 if every adsorbate crowds every other), and wrongly in 3 of the 11 that didn't. It was off by 78 K (16%; +58 K) in 18 lowest reported temperatures of growth, against 47 K for guessing, and by 267 K (50%; +255 K) in 8 of decomposition, or 126 K (24%; +37 K) with graphite, against 86 K. Temperatures outside 50 to 650 °C count as those ends, and without graphite 9 of the 15 precursors didn't decompose below 650 °C. Most of the processes that grew the metal burn the ligands of Ru, Rh or Ir, and none confirms the model's growth from a chloride, or of a silicide or an aluminide. The model also missed our pass mark on published processes for Co, Cu, Ni, Pt, W and four nitrides, with no silicide or aluminide among them. They were listed beforehand, but the model was then changed after runs on closely related cycles, and a few weren't calculated. In rev-vdW-DF2 it grew the metal in 13 of 15 that did (7 if every adsorbate crowds every other, and 4 in RPBE), though two of those were only a Cu precursor's own decomposition. The count stayed at 13 until more of nitrogen's steps were added, which made it 14, but that came after these results had been seen, so the gain is no test. It grew the metal in just 2 of 12 more that had been set aside as poorer tests. It grew a conducting nitride in 2 of 10 that did, and only from 450 °C. Of 28 that gave an oxide, another nitride or nothing, it wrongly grew the conductor in 11 (4 with that crowding), and nothing in 14. With O₂ or O₃ as the only co-reactant, all 12 processes of Co, Cu, Ni and W really gave oxides, but it gave the metal in 7. It was off by a mean 122 K (23% of the absolute temperature; +89 K with its sign) in 11 lowest reported temperatures of growth, most of all on the nitrides, against 79 K for guessing their median. In 11 temperatures of decomposition, many only bounds and none on Cu or Ni, it was off by 264 K (51%; +264 K), or 135 K (26%; +84 K) with graphite, against 66 K. Those figures count as 650 °C the 2 that didn't grow below that, and the 7 that didn't decompose (1 with graphite)."], "members": [{"member": "CH3OH", "note": "In the model all sites are alike, and each fragment and top has the best place that was found, so on this face every site can act as the step's edge, and the terraces have no paths of their own. As the precursor lands, a ligand already lets go of much of its hold on the metal, so its binding includes that, and its first barriers aren't those of the whole molecule. Whether a search finds such a form is partly chance, and can make similar precursors' binding differ by over 2 eV. The precursor's carbon has no sink in the model's main runs, so any that stays shuts the face, and limits the growth by assumption. A lack of deposition by the precursor alone, or a window's upper end, is therefore no sign that it's stable. In the other limit, if its carbon can also become graphite with no barrier, which may be too easy, the precursor alone first goes on depositing at 325 °C in rev-vdW-DF2. Only bare C atoms and chains become graphite, so any other fragments can jam the face, and delay that by over 100 K.", "rev-vdW-DF2": 0.0, "r²SCAN+rVV10": 0.0, "optB88-vdW": 0.0, "RPBE": 0.0}, {"member": "H2", "note": "With shared crowding, 25 K. The precursor's own deposition leaves 25 K of rev-vdW-DF2's window if its carbon can also become graphite with no barrier. At 350 °C rev-vdW-DF2 favours solid C after Rh(CH2CHCHCH2)Cp, by 1.11 eV an atom. The model keeps such atoms on top, for another dose to remove, so a real film may be less pure, or that solid. In the model all sites are alike, and each fragment and top has the best place that was found, so on this face every site can act as the step's edge, and the terraces have no paths of their own. As the precursor lands, a ligand already lets go of much of its hold on the metal, so its binding includes that, and its first barriers aren't those of the whole molecule. Whether a search finds such a form is partly chance, and can make similar precursors' binding differ by over 2 eV. The precursor's carbon has no sink in the model's main runs, so any that stays shuts the face, and limits the growth by assumption. A lack of deposition by the precursor alone, or a window's upper end, is therefore no sign that it's stable. In the other limit, if its carbon can also become graphite with no barrier, which may be too easy, the precursor alone first goes on depositing at 325 °C in rev-vdW-DF2. Only bare C atoms and chains become graphite, so any other fragments can jam the face, and delay that by over 100 K. ", "rev-vdW-DF2": 125.0, "r²SCAN+rVV10": 150.0, "optB88-vdW": 125.0, "RPBE": 275.0}, {"member": "H2O", "note": "With shared crowding, 0 K. The precursor's own deposition leaves 100 K of rev-vdW-DF2's window if its carbon can also become graphite with no barrier. At 325 °C rev-vdW-DF2 favours solid C after Rh(CH2CHCHCH2)Cp, by 0.83 eV an atom. The model keeps such atoms on top, for another dose to remove, so a real film may be less pure, or that solid. In the model all sites are alike, and each fragment and top has the best place that was found, so on this face every site can act as the step's edge, and the terraces have no paths of their own. As the precursor lands, a ligand already lets go of much of its hold on the metal, so its binding includes that, and its first barriers aren't those of the whole molecule. Whether a search finds such a form is partly chance, and can make similar precursors' binding differ by over 2 eV. The precursor's carbon has no sink in the model's main runs, so any that stays shuts the face, and limits the growth by assumption. A lack of deposition by the precursor alone, or a window's upper end, is therefore no sign that it's stable. In the other limit, if its carbon can also become graphite with no barrier, which may be too easy, the precursor alone first goes on depositing at 325 °C in rev-vdW-DF2. Only bare C atoms and chains become graphite, so any other fragments can jam the face, and delay that by over 100 K. At 275 °C in RPBE the cycles don't settle, but swing, and their mean is given. Such swings need the model's uniform layer, and may not be real.", "rev-vdW-DF2": 200.0, "r²SCAN+rVV10": 175.0, "optB88-vdW": 200.0, "RPBE": 150.0}, {"member": "HCOOH", "note": "With shared crowding, 0 K. The precursor's own deposition leaves 0 K of rev-vdW-DF2's window if its carbon can also become graphite with no barrier. At 400 °C rev-vdW-DF2 favours solid C after Rh(CH2CHCHCH2)Cp, by 1.11 eV an atom. The model keeps such atoms on top, for another dose to remove, so a real film may be less pure, or that solid. In the model all sites are alike, and each fragment and top has the best place that was found, so on this face every site can act as the step's edge, and the terraces have no paths of their own. As the precursor lands, a ligand already lets go of much of its hold on the metal, so its binding includes that, and its first barriers aren't those of the whole molecule. Whether a search finds such a form is partly chance, and can make similar precursors' binding differ by over 2 eV. The precursor's carbon has no sink in the model's main runs, so any that stays shuts the face, and limits the growth by assumption. A lack of deposition by the precursor alone, or a window's upper end, is therefore no sign that it's stable. In the other limit, if its carbon can also become graphite with no barrier, which may be too easy, the precursor alone first goes on depositing at 325 °C in rev-vdW-DF2. Only bare C atoms and chains become graphite, so any other fragments can jam the face, and delay that by over 100 K. At 300 to 350 °C in rev-vdW-DF2 the cycles don't settle, but swing, and their mean is given. Such swings need the model's uniform layer, and may not be real.", "rev-vdW-DF2": 50.0, "r²SCAN+rVV10": 50.0, "optB88-vdW": 50.0, "RPBE": 0.0}, {"member": "N2H4", "note": "With shared crowding, 25 K. The precursor's own deposition leaves 0 K of rev-vdW-DF2's window if its carbon can also become graphite with no barrier. At 375 °C rev-vdW-DF2 favours solid C after Rh(CH2CHCHCH2)Cp, by 1.08 eV an atom. The model keeps such atoms on top, for another dose to remove, so a real film may be less pure, or that solid. In the model all sites are alike, and each fragment and top has the best place that was found, so on this face every site can act as the step's edge, and the terraces have no paths of their own. As the precursor lands, a ligand already lets go of much of its hold on the metal, so its binding includes that, and its first barriers aren't those of the whole molecule. Whether a search finds such a form is partly chance, and can make similar precursors' binding differ by over 2 eV. The precursor's carbon has no sink in the model's main runs, so any that stays shuts the face, and limits the growth by assumption. A lack of deposition by the precursor alone, or a window's upper end, is therefore no sign that it's stable. In the other limit, if its carbon can also become graphite with no barrier, which may be too easy, the precursor alone first goes on depositing at 325 °C in rev-vdW-DF2. Only bare C atoms and chains become graphite, so any other fragments can jam the face, and delay that by over 100 K.", "rev-vdW-DF2": 75.0, "r²SCAN+rVV10": 75.0, "optB88-vdW": 100.0, "RPBE": 125.0}, {"member": "NH3", "note": "With shared crowding, 0 K. The precursor's own deposition leaves 0 K of rev-vdW-DF2's window if its carbon can also become graphite with no barrier. At 375 °C rev-vdW-DF2 favours solid C after Rh(CH2CHCHCH2)Cp, by 1.08 eV an atom. The model keeps such atoms on top, for another dose to remove, so a real film may be less pure, or that solid. In the model all sites are alike, and each fragment and top has the best place that was found, so on this face every site can act as the step's edge, and the terraces have no paths of their own. As the precursor lands, a ligand already lets go of much of its hold on the metal, so its binding includes that, and its first barriers aren't those of the whole molecule. Whether a search finds such a form is partly chance, and can make similar precursors' binding differ by over 2 eV. The precursor's carbon has no sink in the model's main runs, so any that stays shuts the face, and limits the growth by assumption. A lack of deposition by the precursor alone, or a window's upper end, is therefore no sign that it's stable. In the other limit, if its carbon can also become graphite with no barrier, which may be too easy, the precursor alone first goes on depositing at 325 °C in rev-vdW-DF2. Only bare C atoms and chains become graphite, so any other fragments can jam the face, and delay that by over 100 K. At 350 °C in optB88-vdW; 325 °C in RPBE the cycles don't settle, but swing, and their mean is given. Such swings need the model's uniform layer, and may not be real.", "rev-vdW-DF2": 75.0, "r²SCAN+rVV10": 25.0, "optB88-vdW": 50.0, "RPBE": 100.0}, {"member": "O2", "note": "With shared crowding, 50 K. The precursor's own deposition leaves 50 K of rev-vdW-DF2's window if its carbon can also become graphite with no barrier. At 350 °C rev-vdW-DF2 favours solid C after Rh(CH2CHCHCH2)Cp, by 0.60 eV an atom; and RhO2 after O2, by 0.39 eV an atom. The model keeps such atoms on top, for another dose to remove, so a real film may be less pure, or that solid. In the model all sites are alike, and each fragment and top has the best place that was found, so on this face every site can act as the step's edge, and the terraces have no paths of their own. As the precursor lands, a ligand already lets go of much of its hold on the metal, so its binding includes that, and its first barriers aren't those of the whole molecule. Whether a search finds such a form is partly chance, and can make similar precursors' binding differ by over 2 eV. The precursor's carbon has no sink in the model's main runs, so any that stays shuts the face, and limits the growth by assumption. A lack of deposition by the precursor alone, or a window's upper end, is therefore no sign that it's stable. In the other limit, if its carbon can also become graphite with no barrier, which may be too easy, the precursor alone first goes on depositing at 325 °C in rev-vdW-DF2. Only bare C atoms and chains become graphite, so any other fragments can jam the face, and delay that by over 100 K. RhO2 leaves as fast as its vapour pressure in the model allows at 350 to 425 °C in RPBE. That rate is an upper bound, and the pressure can be several powers of ten off, so any etching, onset or end of growth there is unsure. In rev-vdW-DF2 at 50 to 75 and 325 to 650 °C the cycles leave over 1.5 units of adsorbed oxide on each nm². It's crowded by its footprint, a rough rule on which the growth can depend strongly. Near or below the simulated amounts of O*, DFT's layers rebuild the face or react, so their saturation is unsure, and a real face may go on reacting.", "rev-vdW-DF2": 150.0, "r²SCAN+rVV10": 25.0, "optB88-vdW": 150.0, "RPBE": 250.0}, {"member": "O2 and then H2", "note": "With shared crowding, 250 K. The precursor's own deposition leaves 175 K of rev-vdW-DF2's window if its carbon can also become graphite with no barrier. At 275 °C rev-vdW-DF2 favours solid C after Rh(CH2CHCHCH2)Cp, by 1.10 eV an atom; and RhO2 after O2, by 0.46 eV an atom. The model keeps such atoms on top, for another dose to remove, so a real film may be less pure, or that solid. In the model all sites are alike, and each fragment and top has the best place that was found, so on this face every site can act as the step's edge, and the terraces have no paths of their own. As the precursor lands, a ligand already lets go of much of its hold on the metal, so its binding includes that, and its first barriers aren't those of the whole molecule. Whether a search finds such a form is partly chance, and can make similar precursors' binding differ by over 2 eV. The precursor's carbon has no sink in the model's main runs, so any that stays shuts the face, and limits the growth by assumption. A lack of deposition by the precursor alone, or a window's upper end, is therefore no sign that it's stable. In the other limit, if its carbon can also become graphite with no barrier, which may be too easy, the precursor alone first goes on depositing at 325 °C in rev-vdW-DF2. Only bare C atoms and chains become graphite, so any other fragments can jam the face, and delay that by over 100 K. RhO2 leaves as fast as its vapour pressure in the model allows at 350 to 425 °C in RPBE. That rate is an upper bound, and the pressure can be several powers of ten off, so any etching, onset or end of growth there is unsure. At 200 to 225 °C in rev-vdW-DF2; 225 to 250 °C in r²SCAN+rVV10; 225 °C in optB88-vdW; 50 °C in RPBE the cycles don't settle, but swing, and their mean is given. Such swings need the model's uniform layer, and may not be real. Near or below the simulated amounts of O*, DFT's layers rebuild the face or react, so their saturation is unsure, and a real face may go on reacting.", "rev-vdW-DF2": 275.0, "r²SCAN+rVV10": 275.0, "optB88-vdW": 250.0, "RPBE": 300.0}, {"member": "O3", "note": "With shared crowding, 50 K. The precursor's own deposition leaves 50 K of rev-vdW-DF2's window if its carbon can also become graphite with no barrier. At 350 °C rev-vdW-DF2 favours solid C after Rh(CH2CHCHCH2)Cp, by 0.60 eV an atom; and RhO2 after O3, by 0.93 eV an atom. The model keeps such atoms on top, for another dose to remove, so a real film may be less pure, or that solid. In the model all sites are alike, and each fragment and top has the best place that was found, so on this face every site can act as the step's edge, and the terraces have no paths of their own. As the precursor lands, a ligand already lets go of much of its hold on the metal, so its binding includes that, and its first barriers aren't those of the whole molecule. Whether a search finds such a form is partly chance, and can make similar precursors' binding differ by over 2 eV. The precursor's carbon has no sink in the model's main runs, so any that stays shuts the face, and limits the growth by assumption. A lack of deposition by the precursor alone, or a window's upper end, is therefore no sign that it's stable. In the other limit, if its carbon can also become graphite with no barrier, which may be too easy, the precursor alone first goes on depositing at 325 °C in rev-vdW-DF2. Only bare C atoms and chains become graphite, so any other fragments can jam the face, and delay that by over 100 K. RhO2 leaves as fast as its vapour pressure in the model allows at 375 to 650 °C in RPBE. That rate is an upper bound, and the pressure can be several powers of ten off, so any etching, onset or end of growth there is unsure. In rev-vdW-DF2 at 50 to 125 and 325 to 650 °C the cycles leave over 1.5 units of adsorbed oxide on each nm². It's crowded by its footprint, a rough rule on which the growth can depend strongly. Near or below the simulated amounts of O*, DFT's layers rebuild the face or react, so their saturation is unsure, and a real face may go on reacting.", "rev-vdW-DF2": 150.0, "r²SCAN+rVV10": 25.0, "optB88-vdW": 200.0, "RPBE": 175.0}, {"member": "O3 and then H2", "note": "With shared crowding, 125 K. The precursor's own deposition leaves 175 K of rev-vdW-DF2's window if its carbon can also become graphite with no barrier. At 275 °C rev-vdW-DF2 favours solid C after Rh(CH2CHCHCH2)Cp, by 1.10 eV an atom; and RhO2 after O3, by 1.03 eV an atom. The model keeps such atoms on top, for another dose to remove, so a real film may be less pure, or that solid. In the model all sites are alike, and each fragment and top has the best place that was found, so on this face every site can act as the step's edge, and the terraces have no paths of their own. As the precursor lands, a ligand already lets go of much of its hold on the metal, so its binding includes that, and its first barriers aren't those of the whole molecule. Whether a search finds such a form is partly chance, and can make similar precursors' binding differ by over 2 eV. The precursor's carbon has no sink in the model's main runs, so any that stays shuts the face, and limits the growth by assumption. A lack of deposition by the precursor alone, or a window's upper end, is therefore no sign that it's stable. In the other limit, if its carbon can also become graphite with no barrier, which may be too easy, the precursor alone first goes on depositing at 325 °C in rev-vdW-DF2. Only bare C atoms and chains become graphite, so any other fragments can jam the face, and delay that by over 100 K. RhO2 leaves as fast as its vapour pressure in the model allows at 375 to 650 °C in RPBE. That rate is an upper bound, and the pressure can be several powers of ten off, so any etching, onset or end of growth there is unsure. At 225 °C in rev-vdW-DF2; 225 to 250 °C in r²SCAN+rVV10; 225 °C in optB88-vdW the cycles don't settle, but swing, and their mean is given. Such swings need the model's uniform layer, and may not be real. Up to 400 °C the film is etched as RhO2 in only some functionals (400 °C in RPBE), so that may be their error. At 400 °C that gas's vapour pressure is about 1e-16 Pa in rev-vdW-DF2, 1e-21 Pa in r²SCAN+rVV10, 1e-17 Pa in optB88-vdW and 1e-4 Pa in RPBE. Near or below the simulated amounts of O*, DFT's layers rebuild the face or react, so their saturation is unsure, and a real face may go on reacting.", "rev-vdW-DF2": 275.0, "r²SCAN+rVV10": 275.0, "optB88-vdW": 250.0, "RPBE": 300.0}], "agreement": {"margin": 25.0, "all methods but RPBE": {"on_each_member's_sign": {"agree": 6, "disagree": 0, "too_close_to_tell": 4}, "on_each_pair's_order": {"agree": 26, "disagree": 3, "too_close_to_tell": 16}}, "all methods": {"on_each_member's_sign": {"agree": 5, "disagree": 0, "too_close_to_tell": 5}, "on_each_pair's_order": {"agree": 21, "disagree": 6, "too_close_to_tell": 18}}, "r²SCAN+rVV10 against rev-vdW-DF2": {"on_each_member's_sign": {"agree": 6, "disagree": 0, "too_close_to_tell": 4}, "on_each_pair's_order": {"agree": 28, "disagree": 2, "too_close_to_tell": 15}, "mean_difference": -30.0, "mean_absolute_difference_as_percent_of_the_mean_size": 25.5, "mean_absolute_difference_in_changes_between_members_as_percent_of_their_mean_size": 51.8}, "optB88-vdW against rev-vdW-DF2": {"on_each_member's_sign": {"agree": 9, "disagree": 0, "too_close_to_tell": 1}, "on_each_pair's_order": {"agree": 36, "disagree": 0, "too_close_to_tell": 9}, "mean_difference": 0.0, "mean_absolute_difference_as_percent_of_the_mean_size": 10.9, "mean_absolute_difference_in_changes_between_members_as_percent_of_their_mean_size": 23.4}, "RPBE against rev-vdW-DF2": {"on_each_member's_sign": {"agree": 8, "disagree": 0, "too_close_to_tell": 2}, "on_each_pair's_order": {"agree": 31, "disagree": 2, "too_close_to_tell": 12}, "mean_difference": 30.0, "mean_absolute_difference_as_percent_of_the_mean_size": 36.4, "mean_absolute_difference_in_changes_between_members_as_percent_of_their_mean_size": 62.9}}}]}